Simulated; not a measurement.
{"formula": "Ca13Sc6F43", "space_group": "R3", "property": "band gap", "method": {"name": "HSE06, without phonons or spin–orbit coupling", "program": "dft", "known_error": "We have no test on such magnets, and in our tests on 44 magnetic insulators of 3d metals HSE06 missed the measured gap by 0.7 eV on average."}, "notes": ["Coordinates of k are in the reciprocal axes of the conventional cell.", "The remaining notes are on the crystal's structure and ground state.", "r²SCAN can choose the wrong magnetic order, or give one to a crystal that really has none."], "caution": "The crystal's structure or ground state is in some doubt; see the notes after the results.", "values": {"band_gap_eV": 0.46, "gap_type": "direct", "valence_top_at": "zone-boundary point k = (0, 1, 0.5)", "conduction_bottom_at": "zone-boundary point k = (0, 1, 0.5)", "least_direct_gap_eV": 0.46, "sizes_of_the_largest_moments_within_atomic_spheres_μB": {"Sc": 0.13}}, "structure": {"cell": {"a": 16.482, "c": 9.395}, "sites": [["Ca", "3a", 0, 0, 0], ["Ca", "9b", 0.0321, 0.7644, 0.3166], ["Ca", "9b", 0.0692, 0.5065, 0.6411], ["Ca", "9b", 0.0975, 0.398, 0.2973], ["Ca", "9b", 0.1741, 0.7697, 0.6402], ["Sc", "9b", 0.0167, 0.8701, 0.6461], ["Sc", "9b", 0.1411, 0.0161, 0.3036], ["F", "3a", 0, 0, 0.4273], ["F", "9b", 0.0128, 0.909, 0.2229], ["F", "9b", 0.0173, 0.88, 0.8853], ["F", "9b", 0.0308, 0.7509, 0.5694], ["F", "9b", 0.0374, 0.756, 0.0613], ["F", "9b", 0.0692, 0.5025, 0.8882], ["F", "9b", 0.0713, 0.5167, 0.3917], ["F", "9b", 0.0817, 0.1899, 0.468], ["F", "9b", 0.0879, 0.3841, 0.5505], ["F", "9b", 0.0874, 0.3899, 0.0453], ["F", "9b", 0.1033, 0.0124, 0.6943], ["F", "9b", 0.1456, 0.0179, 0.063], ["F", "9b", 0.169, 0.7655, 0.3935], ["F", "9b", 0.1895, 0.1129, 0.4712], ["F", "9b", 0.1829, 0.7778, 0.889]], "relaxed_in": "r²SCAN", "starting_structure": "a guess, made by putting other elements into another crystal's structure, and relaxing or resizing it with learned potentials"}, "ground_state": {"method": "r²SCAN", "program": "dft", "energy_above_hull_meV_per_atom": 8, "band_gap_eV": 0.19, "magnetic_order": "ferromagnetic", "kind_of_order_is_decided_in_this_method": false}, "notes_on_the_results": {"notes": ["Both edges belong to the majority spin.", "The conduction bands are as low at the zone-boundary point k = (0.5, 0.5, 0), to within 0.01 eV.", "The remaining notes are on the crystal's structure and ground state.", "The magnetic order is undecided, since no order with opposed spins was tried."]}, "run_times": {"this_property": ["HSE06 single point (62 atoms, 2×2×2 k-mesh, spin-polarised): 94 s on 16 vCPUs (Intel Xeon).", "HSE06 single point with band energies (62 atoms, 2×2×2 k-mesh, bands at 3 k-points, spin-polarised): 82 s on 32 vCPUs (AMD EPYC).", "Together these used 69 vCPU-minutes."]}}